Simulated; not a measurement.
{"series": "Diffusion of Ni along interfaces of Ru (hcp)", "what_changes": "the liner or cap", "about": "These values are gathered from the members' own records, and the series may have further members that aren't given here. A pair of members is compared in the methods that have both. The methods disagree on it if two put it in opposite orders, each by more than any stated margin, and it's otherwise too close to tell if one is within that margin. Signs are counted likewise. A percentage is null where the mean size is within the margin. Agreement between methods doesn't show that they're right.", "quantities": [{"quantity": "activation energy in the easiest direction, in eV", "methods_and_checks": ["r²SCAN forms and saddles in the DFT code, from a learned potential's search, with the other methods as single points on those structures, scaled to their own lattices. They're at 0 K, with one defect in a small periodic cell. Each activation energy counts from the lowest state in its own cell, so an interface that binds the mover can have a higher one than the crystal and still carry more. H, B, C, N and O were made to travel only as interstitials. Guests weren't tried inside the liner or cap. This sort missed its lab check, of activation energies along wires' interfaces. Differences between liners or caps were off by 0.39 eV, or 128% of their measured size. Real liners and caps are often amorphous, and ours are crystals."], "members": [{"member": "coincidence interface of Ru(0001) with N-terminated TiN(111)", "r²SCAN": 2.97, "PBEsol": 3.59, "RPBE": 2.81}, {"member": "coincidence interface of Ru(0001) with Si-terminated 3C-SiC(111)", "r²SCAN": 3.17, "PBEsol": 3.23, "RPBE": 2.93}, {"member": "coincidence interface of Ru(0001) with Ta-terminated WC-type TaN(0001)", "note": "For Ni in place of Ru, with one Ru vacancy, at the interface: the host can rebuild around it into a structure that is 0.61 eV lower in r²SCAN, at the relaxations' settings. That was set aside, so its forms here are only metastable, and a route through rebuilt ones might have a lower top.", "r²SCAN": 4.22, "PBEsol": 4.46, "RPBE": 3.89}, {"member": "coincidence interface of Ru(0001) with Ti-terminated TiN(111)", "r²SCAN": 4.11, "PBEsol": 4.29, "RPBE": 3.79}, {"member": "coincidence interface of Ru(0001) with β-Si3N4(0001)", "r²SCAN": 2.75, "PBEsol": 2.82, "RPBE": 2.6}], "agreement": {"margin": 0.05, "all methods": {"on_each_member's_sign": {"agree": 5, "disagree": 0}, "on_each_pair's_order": {"agree": 9, "disagree": 1}}, "PBEsol against r²SCAN": {"on_each_member's_sign": {"agree": 5, "disagree": 0}, "on_each_pair's_order": {"agree": 9, "disagree": 1}, "mean_difference": 0.234, "mean_absolute_difference_as_percent_of_the_mean_size": 6.8, "mean_absolute_difference_in_changes_between_members_as_percent_of_their_mean_size": 31.6}, "RPBE against r²SCAN": {"on_each_member's_sign": {"agree": 5, "disagree": 0}, "on_each_pair's_order": {"agree": 10, "disagree": 0}, "mean_difference": -0.24, "mean_absolute_difference_as_percent_of_the_mean_size": 7.0, "mean_absolute_difference_in_changes_between_members_as_percent_of_their_mean_size": 12.7}}}, {"quantity": "segregation energy of the lowest state, in eV (negative where it's bound)", "methods_and_checks": ["r²SCAN forms and saddles in the DFT code, from a learned potential's search, with the other methods as single points on those structures, scaled to their own lattices. They're at 0 K, with one defect in a small periodic cell. Each activation energy counts from the lowest state in its own cell, so an interface that binds the mover can have a higher one than the crystal and still carry more. H, B, C, N and O were made to travel only as interstitials. Guests weren't tried inside the liner or cap. This sort missed its lab check, of activation energies along wires' interfaces. Differences between liners or caps were off by 0.39 eV, or 128% of their measured size. Real liners and caps are often amorphous, and ours are crystals."], "members": [{"member": "coincidence interface of Ru(0001) with N-terminated TiN(111)", "r²SCAN": -0.52, "PBEsol": -0.52, "RPBE": -0.47}, {"member": "coincidence interface of Ru(0001) with Si-terminated 3C-SiC(111)", "r²SCAN": -0.56, "PBEsol": -0.61, "RPBE": -0.51}, {"member": "coincidence interface of Ru(0001) with Ta-terminated WC-type TaN(0001)", "note": "For Ni in place of Ru, with one Ru vacancy, at the interface: the host can rebuild around it into a structure that is 0.61 eV lower in r²SCAN, at the relaxations' settings. That was set aside, so its forms here are only metastable, and a route through rebuilt ones might have a lower top.", "r²SCAN": -0.74, "PBEsol": -0.72, "RPBE": -0.64}, {"member": "coincidence interface of Ru(0001) with Ti-terminated TiN(111)", "r²SCAN": -0.58, "PBEsol": -0.59, "RPBE": -0.52}, {"member": "coincidence interface of Ru(0001) with β-Si3N4(0001)", "r²SCAN": -0.93, "PBEsol": -0.97, "RPBE": -0.81}], "agreement": {"margin": 0.05, "all methods": {"on_each_member's_sign": {"agree": 5, "disagree": 0}, "on_each_pair's_order": {"agree": 7, "disagree": 0, "too_close_to_tell": 3}}, "PBEsol against r²SCAN": {"on_each_member's_sign": {"agree": 5, "disagree": 0}, "on_each_pair's_order": {"agree": 8, "disagree": 0, "too_close_to_tell": 2}, "mean_difference": -0.016, "mean_absolute_difference_as_percent_of_the_mean_size": 3.6, "mean_absolute_difference_in_changes_between_members_as_percent_of_their_mean_size": 18.0}, "RPBE against r²SCAN": {"on_each_member's_sign": {"agree": 5, "disagree": 0}, "on_each_pair's_order": {"agree": 7, "disagree": 0, "too_close_to_tell": 3}, "mean_difference": 0.076, "mean_absolute_difference_as_percent_of_the_mean_size": 11.4, "mean_absolute_difference_in_changes_between_members_as_percent_of_their_mean_size": 19.0}}}, {"quantity": "activation energy in the easiest direction less the perfect crystal's, in eV", "methods_and_checks": ["r²SCAN forms and saddles in the DFT code, from a learned potential's search, with the other methods as single points on those structures, scaled to their own lattices. They're at 0 K, with one defect in a small periodic cell. Each activation energy counts from the lowest state in its own cell, so an interface that binds the mover can have a higher one than the crystal and still carry more. H, B, C, N and O were made to travel only as interstitials. Guests weren't tried inside the liner or cap. This sort missed its lab check, of activation energies along wires' interfaces. Differences between liners or caps were off by 0.39 eV, or 128% of their measured size. Real liners and caps are often amorphous, and ours are crystals."], "members": [{"member": "coincidence interface of Ru(0001) with N-terminated TiN(111)", "r²SCAN": -1.85, "PBEsol": -1.52, "RPBE": -1.7}, {"member": "coincidence interface of Ru(0001) with Si-terminated 3C-SiC(111)", "r²SCAN": -1.64, "PBEsol": -1.88, "RPBE": -1.58}, {"member": "coincidence interface of Ru(0001) with Ta-terminated WC-type TaN(0001)", "note": "For Ni in place of Ru, with one Ru vacancy, at the interface: the host can rebuild around it into a structure that is 0.61 eV lower in r²SCAN, at the relaxations' settings. That was set aside, so its forms here are only metastable, and a route through rebuilt ones might have a lower top.", "r²SCAN": -0.6, "PBEsol": -0.65, "RPBE": -0.63}, {"member": "coincidence interface of Ru(0001) with Ti-terminated TiN(111)", "r²SCAN": -0.71, "PBEsol": -0.82, "RPBE": -0.73}, {"member": "coincidence interface of Ru(0001) with β-Si3N4(0001)", "r²SCAN": -2.06, "PBEsol": -2.29, "RPBE": -1.92}], "agreement": {"margin": 0.05, "all methods": {"on_each_member's_sign": {"agree": 5, "disagree": 0}, "on_each_pair's_order": {"agree": 9, "disagree": 1}}, "PBEsol against r²SCAN": {"on_each_member's_sign": {"agree": 5, "disagree": 0}, "on_each_pair's_order": {"agree": 9, "disagree": 1}, "mean_difference": -0.06, "mean_absolute_difference_as_percent_of_the_mean_size": 14.0, "mean_absolute_difference_in_changes_between_members_as_percent_of_their_mean_size": 32.5}, "RPBE against r²SCAN": {"on_each_member's_sign": {"agree": 5, "disagree": 0}, "on_each_pair's_order": {"agree": 10, "disagree": 0}, "mean_difference": 0.06, "mean_absolute_difference_as_percent_of_the_mean_size": 5.8, "mean_absolute_difference_in_changes_between_members_as_percent_of_their_mean_size": 12.8}}}, {"quantity": "activation energy of that mover's dilute flux in the easiest direction less the perfect crystal's, in eV (with the segregation energy counted)", "methods_and_checks": ["r²SCAN forms and saddles in the DFT code, from a learned potential's search, with the other methods as single points on those structures, scaled to their own lattices. They're at 0 K, with one defect in a small periodic cell. Each activation energy counts from the lowest state in its own cell, so an interface that binds the mover can have a higher one than the crystal and still carry more. H, B, C, N and O were made to travel only as interstitials. Guests weren't tried inside the liner or cap. This sort missed its lab check, of activation energies along wires' interfaces. Differences between liners or caps were off by 0.39 eV, or 128% of their measured size. Real liners and caps are often amorphous, and ours are crystals."], "members": [{"member": "coincidence interface of Ru(0001) with N-terminated TiN(111)", "r²SCAN": -2.37, "PBEsol": -2.05, "RPBE": -2.17}, {"member": "coincidence interface of Ru(0001) with Si-terminated 3C-SiC(111)", "r²SCAN": -2.21, "PBEsol": -2.49, "RPBE": -2.1}, {"member": "coincidence interface of Ru(0001) with Ta-terminated WC-type TaN(0001)", "note": "For Ni in place of Ru, with one Ru vacancy, at the interface: the host can rebuild around it into a structure that is 0.61 eV lower in r²SCAN, at the relaxations' settings. That was set aside, so its forms here are only metastable, and a route through rebuilt ones might have a lower top.", "r²SCAN": -1.34, "PBEsol": -1.37, "RPBE": -1.27}, {"member": "coincidence interface of Ru(0001) with Ti-terminated TiN(111)", "r²SCAN": -1.29, "PBEsol": -1.41, "RPBE": -1.25}, {"member": "coincidence interface of Ru(0001) with β-Si3N4(0001)", "r²SCAN": -2.99, "PBEsol": -3.26, "RPBE": -2.73}], "agreement": {"margin": 0.05, "all methods": {"on_each_member's_sign": {"agree": 5, "disagree": 0}, "on_each_pair's_order": {"agree": 8, "disagree": 1, "too_close_to_tell": 1}}, "PBEsol against r²SCAN": {"on_each_member's_sign": {"agree": 5, "disagree": 0}, "on_each_pair's_order": {"agree": 8, "disagree": 1, "too_close_to_tell": 1}, "mean_difference": -0.076, "mean_absolute_difference_as_percent_of_the_mean_size": 10.0, "mean_absolute_difference_in_changes_between_members_as_percent_of_their_mean_size": 32.5}, "RPBE against r²SCAN": {"on_each_member's_sign": {"agree": 5, "disagree": 0}, "on_each_pair's_order": {"agree": 9, "disagree": 0, "too_close_to_tell": 1}, "mean_difference": 0.136, "mean_absolute_difference_as_percent_of_the_mean_size": 6.7, "mean_absolute_difference_in_changes_between_members_as_percent_of_their_mean_size": 12.9}}}]}